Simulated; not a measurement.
{"material": "P4/nmm LaOCl(001) on C2/m SrBi₂O₄(100)", "family": "junctions of semiconductors and insulators", "design": {"substrate": "SrBi2O4", "film": "LaOCl", "fit": 1}, "method": "One abrupt interface between two stoichiometric slabs in vacuum, at 0 K, with the film strained to the substrate. Indices are on the axes of each space group's standard setting. Each crystal was relaxed beforehand in r²SCAN+rVV10 in VASP. The learned potential PET-MAD ranked its faces and endings, and with D3 chose the arrangement, and but for magnetic metals and some other magnets set the film's thinning and inner displacements and each slab's far face, which DFT holds as they are. r²SCAN+rVV10 in our DFT code (PAW, 480 eV, dipole correction) relaxed up to 6 Å on each side of the interface, and the same atoms of each slab alone, for up to three pairs of endings. The values are those of the pair with the highest work of separation less the cost of its two cuts, which is the potential's less what the bare slabs gain in DFT. Band edges are those of the unstrained bulk crystals in HSE06, plus any spin–orbit shift from r²SCAN in VASP, lined up by the atoms' potentials in each slab's middle, and followed to the interface along any field there.", "check_against_measurements": {"summary": "The valence offsets were compared with published measurements on 103 pairs, whatever face was measured, and the conduction offsets on 40, many of them derived from measured gaps. They were 0.91 and 0.93 eV off (root mean square). Half of the valence offsets were within 0.38 eV, but 19 missed by over 1 eV, and the worst by 3.9 eV. Sorted afterwards, those with a face that is said to be made neutral by a partly filled plane, or with a warning of a field, did no better than predicting no change, and those with a gap of over 6 eV were about 1.2 eV off. The work and the dipole are unchecked. About a fifth of the library was added after this comparison: most of its magnets, ordered alloys and semimetals, every crystal of over 24 atoms, and those with Pr, Nd or a noble gas.", "properties": {"valence offset": {"bar": "missed, with a mean error in a change of 0.92 eV, against a bar of 0.35 and 1.76 for predicting no change", "least_change_taken_as_resolved": "0.95 eV"}, "conduction offset": {"bar": "missed, with a mean error in a change of 0.70 eV, against a bar of 0.35 and 1.42 for predicting no change", "least_change_taken_as_resolved": "0.95 eV"}}}, "known_limit": "Our DFT code often warns that a k-mesh, which is shifted off Γ, lacks the crystal's symmetry. For 107 bulk crystals with that warning, the HSE06 gaps were within 0.1 eV of VASP's. Its effect on the slabs is untested.", "warnings": ["Nothing tests how far the two crystals would react in time, or whether this interface could be grown. Other faces, endings or oxygen contents can give very different values."], "substrate": {"formula": "SrBi2O4", "space_group": "C2/m", "lattice_lengths_A": [19.207, 4.337, 6.036], "face": "(100)", "cells_in_the_ending": 1, "outer_planes_before_relaxing": "BiO₂, Bi at 0.4 Å, O at 1.9 Å, O at 2.5 Å", "on_the_relaxed_bare_face": "each element's outermost atom lies at a depth of 0.0 Å for Bi, 0.3 Å for O and 3.1 Å for Sr", "hse06_gap_eV": 3.53, "r2scan_rvv10_gap_without_spin_orbit_coupling_eV": 2.99, "spin_orbit_coupling_included": true, "bare_ionisation_energy_eV": 5.39, "bare_electron_affinity_eV": 1.85}, "film": {"formula": "LaOCl", "space_group": "P4/nmm", "lattice_lengths_A": [4.099, 4.099, 6.889], "face": "(001)", "cells_in_the_ending": 1, "outer_planes_before_relaxing": "Cl, La at 1.3 Å, O₂ at 2.5 Å", "on_the_relaxed_bare_face": "each element's outermost atom lies at a depth of 0.0 Å for Cl, 1.4 Å for La and 2.6 Å for O", "note": "The lattice lengths are the unstrained crystal's, and the bare levels the strained film's.", "hse06_gap_eV": 5.6, "r2scan_rvv10_gap_without_spin_orbit_coupling_eV": 4.47, "spin_orbit_coupling_included": true, "bare_ionisation_energy_eV": 8.03, "bare_electron_affinity_eV": 2.43}, "fit": "6 cells of LaOCl(001) on 4 of SrBi₂O₄(100), with [110] along [001], in 104.7 Å² and 220 atoms; the film is strained by +4.1% and −0.2% in the plane and −1.9% along its normal", "values": {"valence_offset_eV": -2.4, "conduction_offset_eV": -0.34, "work_of_separation_J_per_m2": 0.23, "shortest_distance_across_A": 3.49, "interface_dipole_eV": 0.24, "alignment": "staggered (type II), with the lower conduction edge in LaOCl and the higher valence edge in SrBi₂O₄"}, "standard_errors": {}, "definitions": {"valence_offset_eV": "The film's valence edge less the substrate's.", "conduction_offset_eV": "The film's conduction edge less the substrate's.", "work_of_separation_J_per_m2": "The energy to part the interface into two relaxed slabs, with the film still strained.", "shortest_distance_across_A": "The shortest distance between an atom of the substrate and one of the film.", "interface_dipole_eV": "How far joining raises the film's levels against the substrate's, from where a common vacuum level puts them."}, "search": ["the learned potential PET-MAD, with D3's dispersion, relaxed 32 placings, and has a work of separation of 0.25 J/m² for this one", "SrBi₂O₄ ends, before relaxing and in one cell of its face, in BiO₂, Bi at 0.4 Å, O at 1.9 Å, O at 2.5 Å", "LaOCl ends, before relaxing and in one cell of its face, in Cl, La at 1.3 Å, O₂ at 2.5 Å"], "other_endings": [], "bonding": "shortest distance across 3.49 Å (Cl–Bi, the film's atom first); contacts within 1.17 times their covalent radii and 0.7 Å of both atoms' shortest: none", "structure": {"cell_A": [[0.0, 6.036, 0.0], [-17.35, 0.0, 0.0], [0.0, 0.0, 51.2]], "symbols": "Bi O O Bi O O Sr Sr O O Bi O O Bi Bi O O Bi O O Sr Sr O O Bi O O Bi Bi O O Bi O O Sr Sr O O Bi O O Bi Bi O O Bi O O Sr Sr O O Bi O O Bi Bi O O Bi O O Sr Sr O O Bi O O Bi Bi O O Bi O O Sr Sr O O Bi O O Bi Bi O O Bi O O Sr Sr O O Bi O O Bi Bi O O Bi O O Sr Sr O O Bi O O Bi Cl La O O La Cl Cl La O O La Cl Cl La O O La Cl Cl La O O La Cl Cl La O O La Cl Cl La O O La Cl Cl La O O La Cl Cl La O O La Cl Cl La O O La Cl Cl La O O La Cl Cl La O O La Cl Cl La O O La Cl Cl La O O La Cl Cl La O O La Cl Cl La O O La Cl Cl La O O La Cl Cl La O O La Cl Cl La O O La Cl", "substrate_atoms": 112, "positions_from_the_learned_potential_A": [[-10.84, 3.1, 6.68], [-13.01, 3.73, 6.98], [-10.84, 5.21, 7.02], [-13.01, 5.89, 7.1], [-10.84, 2.38, 8.57], [-8.67, 5.84, 9.12], [-13.01, 3.43, 9.74], [-10.84, 0.56, 10.26], [-10.84, 4.19, 10.89], [-13.01, 1.6, 11.43], [-10.84, 4.11, 12.9], [-13.01, 4.8, 13.05], [-10.84, 0.24, 13.05], [-8.67, 0.89, 13.34], [-13.01, 3.79, 16.23], [-10.84, 4.43, 16.52], [-13.01, 5.92, 16.52], [-10.84, 0.56, 16.67], [-8.67, 3.08, 18.14], [-10.85, 0.47, 18.67], [-10.84, 4.11, 19.32], [-13.01, 1.25, 19.85], [-12.98, 4.88, 20.48], [-10.86, 2.25, 20.96], [-8.68, 4.8, 22.49], [-10.85, 5.47, 22.68], [-13.0, 0.95, 22.64], [-10.82, 1.57, 22.88], [-6.51, 3.1, 6.68], [-8.67, 3.73, 6.98], [-6.5, 5.21, 7.02], [-8.68, 5.89, 7.1], [-6.5, 2.38, 8.57], [-4.34, 5.84, 9.12], [-8.67, 3.43, 9.74], [-6.5, 0.56, 10.26], [-6.51, 4.19, 10.89], [-8.67, 1.6, 11.43], [-6.51, 4.11, 12.9], [-8.67, 4.8, 13.05], [-6.51, 0.24, 13.05], [-4.34, 0.89, 13.34], [-8.67, 3.79, 16.23], [-6.51, 4.43, 16.52], [-8.67, 5.92, 16.52], [-6.51, 0.56, 16.67], [-4.34, 3.08, 18.14], [-6.5, 0.48, 18.67], [-6.51, 4.11, 19.32], [-8.68, 1.23, 19.83], [-8.67, 4.84, 20.47], [-6.49, 2.25, 20.96], [-4.32, 4.83, 22.5], [-6.5, 5.47, 22.68], [-8.67, 0.92, 22.5], [-6.53, 1.57, 22.88], [-2.17, 3.1, 6.68], [-4.33, 3.73, 6.98], [-2.17, 5.21, 7.02], [-4.34, 5.89, 7.1], [-2.17, 2.38, 8.57], [-17.35, 5.84, 9.12], [-4.34, 3.43, 9.74], [-2.17, 0.56, 10.26], [-2.17, 4.19, 10.89], [-4.34, 1.6, 11.43], [-2.17, 4.11, 12.9], [-4.34, 4.8, 13.05], [-2.17, 0.24, 13.05], [-0.0, 0.89, 13.34], [-4.34, 3.79, 16.23], [-2.17, 4.43, 16.52], [-4.34, 5.92, 16.52], [-2.17, 0.56, 16.67], [-0.0, 3.08, 18.14], [-2.17, 0.49, 18.68], [-2.17, 4.14, 19.34], [-4.34, 1.25, 19.84], [-4.37, 4.88, 20.48], [-2.15, 2.3, 20.99], [-0.0, 4.84, 22.47], [-2.16, 5.54, 22.48], [-4.35, 0.95, 22.63], [-2.18, 1.6, 22.9], [-15.18, 3.1, 6.68], [-17.35, 3.73, 6.98], [-15.18, 5.21, 7.02], [-0.0, 5.89, 7.1], [-15.18, 2.38, 8.57], [-13.01, 5.84, 9.12], [-17.35, 3.43, 9.74], [-15.18, 0.56, 10.26], [-15.18, 4.19, 10.89], [-17.35, 1.6, 11.43], [-15.18, 4.11, 12.9], [-17.35, 4.8, 13.05], [-15.18, 0.24, 13.05], [-13.01, 0.89, 13.34], [-17.35, 3.79, 16.23], [-15.18, 4.43, 16.52], [-17.35, 5.92, 16.52], [-15.18, 0.56, 16.67], [-13.01, 3.08, 18.14], [-15.18, 0.49, 18.68], [-15.17, 4.14, 19.34], [-0.0, 1.27, 19.84], [-17.35, 4.91, 20.45], [-15.2, 2.3, 20.99], [-13.03, 4.83, 22.5], [-15.19, 5.54, 22.48], [-17.35, 0.96, 22.72], [-15.17, 1.6, 22.9], [-17.33, 0.11, 44.52], [-14.44, 0.12, 43.13], [-15.88, 4.64, 41.95], [-15.88, 1.62, 41.95], [-17.33, 0.12, 40.79], [-14.44, 0.11, 39.45], [-17.33, 0.11, 37.67], [-14.44, 0.11, 36.36], [-15.89, 4.64, 35.18], [-15.89, 1.62, 35.18], [-17.33, 0.11, 34.01], [-14.44, 0.11, 32.69], [-17.33, 0.11, 30.92], [-14.44, 0.11, 29.61], [-15.89, 4.63, 28.43], [-15.88, 1.61, 28.42], [-17.33, 0.1, 27.26], [-14.43, 0.02, 25.9], [-5.76, 0.11, 44.52], [-2.87, 0.12, 43.13], [-4.31, 4.64, 41.95], [-4.32, 1.62, 41.95], [-5.76, 0.12, 40.79], [-2.87, 0.11, 39.45], [-5.76, 0.11, 37.67], [-2.87, 0.11, 36.36], [-4.32, 4.64, 35.18], [-4.32, 1.62, 35.18], [-5.77, 0.11, 34.01], [-2.87, 0.11, 32.69], [-5.76, 0.11, 30.92], [-2.87, 0.11, 29.61], [-4.32, 4.64, 28.44], [-4.32, 1.62, 28.42], [-5.76, 0.11, 27.25], [-2.88, 0.02, 25.9], [-2.87, 3.13, 44.52], [-17.33, 3.13, 43.13], [-1.42, 1.62, 41.95], [-1.42, 4.64, 41.95], [-2.87, 3.13, 40.79], [-17.33, 3.13, 39.45], [-2.87, 3.13, 37.67], [-17.33, 3.13, 36.36], [-1.43, 1.62, 35.18], [-1.43, 4.64, 35.18], [-2.87, 3.13, 34.01], [-17.33, 3.13, 32.69], [-2.87, 3.13, 30.92], [-17.33, 3.12, 29.61], [-1.43, 1.61, 28.42], [-1.42, 4.63, 28.43], [-2.87, 3.14, 27.27], [-17.33, 3.12, 25.87], [-11.54, 0.11, 44.52], [-8.65, 0.12, 43.13], [-10.1, 4.64, 41.95], [-10.1, 1.62, 41.95], [-11.55, 0.12, 40.79], [-8.66, 0.11, 39.45], [-11.55, 0.11, 37.67], [-8.66, 0.11, 36.36], [-10.1, 4.64, 35.18], [-10.1, 1.62, 35.18], [-11.55, 0.11, 34.01], [-8.66, 0.11, 32.69], [-11.55, 0.11, 30.92], [-8.65, 0.13, 29.61], [-10.1, 4.65, 28.43], [-10.1, 1.62, 28.42], [-11.55, 0.11, 27.25], [-8.66, 0.13, 25.87], [-8.65, 3.13, 44.52], [-5.76, 3.13, 43.13], [-7.21, 1.62, 41.95], [-7.21, 4.64, 41.95], [-8.65, 3.13, 40.79], [-5.76, 3.13, 39.45], [-8.66, 3.13, 37.67], [-5.77, 3.13, 36.36], [-7.21, 1.62, 35.18], [-7.21, 4.64, 35.18], [-8.66, 3.13, 34.01], [-5.76, 3.13, 32.69], [-8.66, 3.13, 30.92], [-5.76, 3.13, 29.61], [-7.21, 1.63, 28.42], [-7.21, 4.65, 28.43], [-8.66, 3.15, 27.28], [-5.74, 3.2, 25.9], [-14.44, 3.13, 44.52], [-11.55, 3.13, 43.13], [-12.99, 1.62, 41.95], [-12.99, 4.64, 41.95], [-14.44, 3.13, 40.79], [-11.55, 3.13, 39.45], [-14.44, 3.13, 37.67], [-11.55, 3.13, 36.36], [-13.0, 1.62, 35.18], [-13.0, 4.64, 35.18], [-14.44, 3.13, 34.01], [-11.55, 3.13, 32.69], [-14.44, 3.13, 30.92], [-11.55, 3.13, 29.61], [-12.99, 1.62, 28.42], [-12.99, 4.64, 28.44], [-14.44, 3.14, 27.27], [-11.57, 3.19, 25.91]], "relaxed_positions_A": [[-10.84, 3.1, 6.68], [-13.01, 3.73, 6.98], [-10.84, 5.21, 7.02], [-13.01, 5.89, 7.1], [-10.84, 2.38, 8.57], [-8.67, 5.84, 9.12], [-13.01, 3.43, 9.74], [-10.84, 0.56, 10.26], [-10.84, 4.19, 10.89], [-13.01, 1.6, 11.43], [-10.84, 4.11, 12.9], [-13.01, 4.8, 13.05], [-10.84, 0.24, 13.05], [-8.67, 0.89, 13.34], [-13.01, 3.79, 16.23], [-10.84, 4.43, 16.52], [-13.01, 5.92, 16.52], [-10.84, 0.56, 16.67], [-8.67, 3.08, 18.14], [-10.85, 0.49, 18.68], [-10.84, 4.11, 19.29], [-13.01, 1.25, 19.83], [-13.0, 4.87, 20.44], [-10.85, 2.27, 21.0], [-8.67, 4.78, 22.45], [-10.85, 5.44, 22.6], [-13.0, 0.93, 22.59], [-10.82, 1.53, 22.88], [-6.51, 3.1, 6.68], [-8.67, 3.73, 6.98], [-6.5, 5.21, 7.02], [-8.68, 5.89, 7.1], [-6.5, 2.38, 8.57], [-4.34, 5.84, 9.12], [-8.67, 3.43, 9.74], [-6.5, 0.56, 10.26], [-6.51, 4.19, 10.89], [-8.67, 1.6, 11.43], [-6.51, 4.11, 12.9], [-8.67, 4.8, 13.05], [-6.51, 0.24, 13.05], [-4.34, 0.89, 13.34], [-8.67, 3.79, 16.23], [-6.51, 4.43, 16.52], [-8.67, 5.92, 16.52], [-6.51, 0.56, 16.67], [-4.34, 3.08, 18.14], [-6.5, 0.49, 18.68], [-6.51, 4.11, 19.29], [-8.67, 1.23, 19.82], [-8.68, 4.83, 20.44], [-6.5, 2.27, 21.0], [-4.32, 4.81, 22.45], [-6.5, 5.44, 22.6], [-8.67, 0.9, 22.49], [-6.53, 1.53, 22.88], [-2.17, 3.1, 6.68], [-4.33, 3.73, 6.98], [-2.17, 5.21, 7.02], [-4.34, 5.89, 7.1], [-2.17, 2.38, 8.57], [-17.35, 5.84, 9.12], [-4.34, 3.43, 9.74], [-2.17, 0.56, 10.26], [-2.17, 4.19, 10.89], [-4.34, 1.6, 11.43], [-2.17, 4.11, 12.9], [-4.34, 4.8, 13.05], [-2.17, 0.24, 13.05], [0.0, 0.89, 13.34], [-4.34, 3.79, 16.23], [-2.17, 4.43, 16.52], [-4.34, 5.92, 16.52], [-2.17, 0.56, 16.67], [0.0, 3.08, 18.14], [-2.17, 0.5, 18.68], [-2.17, 4.13, 19.3], [-4.34, 1.25, 19.84], [-4.35, 4.87, 20.44], [-2.16, 2.32, 21.02], [-0.0, 4.82, 22.43], [-2.16, 5.52, 22.47], [-4.35, 0.93, 22.59], [-2.18, 1.57, 22.9], [-15.18, 3.1, 6.68], [-17.35, 3.73, 6.98], [-15.18, 5.21, 7.02], [-0.0, 5.89, 7.1], [-15.18, 2.38, 8.57], [-13.01, 5.84, 9.12], [-17.35, 3.43, 9.74], [-15.18, 0.56, 10.26], [-15.18, 4.19, 10.89], [-17.35, 1.6, 11.43], [-15.18, 4.11, 12.9], [-17.35, 4.8, 13.05], [-15.18, 0.24, 13.05], [-13.01, 0.89, 13.34], [-17.35, 3.79, 16.23], [-15.18, 4.43, 16.52], [-17.35, 5.92, 16.52], [-15.18, 0.56, 16.67], [-13.01, 3.08, 18.14], [-15.18, 0.5, 18.68], [-15.18, 4.13, 19.3], [-0.0, 1.26, 19.83], [-17.35, 4.89, 20.43], [-15.19, 2.32, 21.02], [-13.03, 4.8, 22.45], [-15.19, 5.52, 22.48], [-17.35, 0.95, 22.67], [-15.17, 1.57, 22.9], [-17.33, 0.11, 44.55], [-14.44, 0.12, 43.16], [-15.88, 4.64, 41.98], [-15.88, 1.62, 41.98], [-17.33, 0.12, 40.82], [-14.44, 0.11, 39.48], [-17.33, 0.11, 37.7], [-14.44, 0.11, 36.39], [-15.89, 4.64, 35.21], [-15.89, 1.62, 35.21], [-17.33, 0.11, 34.04], [-14.44, 0.11, 32.72], [-17.33, 0.11, 30.94], [-14.44, 0.11, 29.63], [-15.89, 4.63, 28.46], [-15.89, 1.61, 28.45], [-17.33, 0.1, 27.28], [-14.42, 0.02, 25.94], [-5.76, 0.11, 44.55], [-2.87, 0.12, 43.16], [-4.31, 4.64, 41.98], [-4.32, 1.62, 41.98], [-5.76, 0.12, 40.82], [-2.87, 0.11, 39.48], [-5.76, 0.11, 37.7], [-2.87, 0.11, 36.39], [-4.32, 4.64, 35.21], [-4.32, 1.62, 35.21], [-5.77, 0.11, 34.04], [-2.87, 0.11, 32.72], [-5.76, 0.11, 30.94], [-2.87, 0.11, 29.63], [-4.32, 4.64, 28.48], [-4.32, 1.62, 28.45], [-5.76, 0.1, 27.28], [-2.89, 0.02, 25.95], [-2.87, 3.13, 44.55], [-17.33, 3.13, 43.16], [-1.42, 1.62, 41.98], [-1.42, 4.64, 41.98], [-2.87, 3.13, 40.82], [-17.33, 3.13, 39.48], [-2.87, 3.13, 37.7], [-17.33, 3.13, 36.39], [-1.43, 1.62, 35.21], [-1.43, 4.64, 35.21], [-2.87, 3.13, 34.04], [-17.33, 3.13, 32.72], [-2.87, 3.13, 30.94], [-17.33, 3.12, 29.62], [-1.43, 1.61, 28.45], [-1.42, 4.63, 28.46], [-2.87, 3.14, 27.28], [-17.33, 3.12, 25.92], [-11.54, 0.11, 44.55], [-8.65, 0.12, 43.16], [-10.1, 4.64, 41.98], [-10.1, 1.62, 41.98], [-11.55, 0.12, 40.82], [-8.66, 0.11, 39.48], [-11.55, 0.11, 37.7], [-8.66, 0.11, 36.39], [-10.1, 4.64, 35.21], [-10.1, 1.62, 35.21], [-11.55, 0.11, 34.04], [-8.66, 0.11, 32.72], [-11.55, 0.11, 30.94], [-8.66, 0.12, 29.62], [-10.1, 4.64, 28.46], [-10.1, 1.63, 28.44], [-11.55, 0.1, 27.28], [-8.66, 0.12, 25.91], [-8.65, 3.13, 44.55], [-5.76, 3.13, 43.16], [-7.21, 1.62, 41.98], [-7.21, 4.64, 41.98], [-8.65, 3.13, 40.82], [-5.76, 3.13, 39.48], [-8.66, 3.13, 37.7], [-5.77, 3.13, 36.39], [-7.21, 1.62, 35.21], [-7.21, 4.64, 35.21], [-8.66, 3.13, 34.04], [-5.76, 3.13, 32.72], [-8.66, 3.13, 30.94], [-5.76, 3.13, 29.62], [-7.21, 1.63, 28.44], [-7.21, 4.64, 28.46], [-8.66, 3.14, 27.28], [-5.72, 3.22, 25.95], [-14.44, 3.13, 44.55], [-11.54, 3.13, 43.16], [-12.99, 1.62, 41.98], [-12.99, 4.64, 41.98], [-14.44, 3.13, 40.82], [-11.55, 3.13, 39.48], [-14.44, 3.13, 37.7], [-11.55, 3.13, 36.39], [-13.0, 1.62, 35.21], [-13.0, 4.64, 35.21], [-14.44, 3.13, 34.04], [-11.55, 3.13, 32.72], [-14.44, 3.13, 30.94], [-11.55, 3.13, 29.62], [-12.99, 1.62, 28.45], [-12.99, 4.64, 28.48], [-14.44, 3.14, 27.28], [-11.59, 3.22, 25.96]], "largest_force_eV_per_A": 0.061}, "run_times": ["structure search with the learned potential PET-MAD and D3 (220 atoms): 414 s on 16 vCPUs (AMD EPYC).", "r²SCAN+rVV10 potentials and edges of a bulk crystal in our DFT code, 2 runs (6 to 14 atoms): 6 to 9 s each on 16 vCPUs (AMD EPYC).", "HSE06 band edges of a bulk crystal in our DFT code, 2 runs (6 to 14 atoms): 8 to 13 s each on 16 vCPUs (AMD EPYC).", "r²SCAN+rVV10 relaxation of a slab in our DFT code, 3 runs (108 to 220 atoms): 84 to 2,559 s each on 16 vCPUs (AMD EPYC, Intel Xeon).", "r²SCAN+rVV10 single point of a slab in our DFT code, 3 runs (108 to 220 atoms): 108 to 986 s each on 16 vCPUs (Intel Xeon)."]}